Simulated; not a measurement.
{"formula": "Fr2Li2HfTe4", "space_group": "C222", "property": "band gap", "method": {"name": "HSE06, without phonons or spin–orbit coupling, but for the values that name the coupling", "program": "dft", "known_error": "In our tests on 150 semiconductors to which it gave 1 to 4 eV, HSE06 missed the measured gap by 0.3 eV on average, and was up to about 1 eV too narrow in ionic ones."}, "notes": ["The change that spin–orbit coupling makes to the gap is from HSE06 made self-consistent with it.", "Coordinates of k are in the reciprocal axes of the conventional cell.", "The remaining notes are on the crystal's structure and ground state.", "Nearly all the compounds of Fr from which the hull is built are copies of like elements' compounds, so a missing competing phase is likelier than usual."], "structure": {"cell": {"a": 6.733, "b": 15.111, "c": 6.728}, "sites": [["Fr", "4k", 0.25, 0.25, 0.2642], ["Li", "2a", 0, 0, 0], ["Li", "2c", 0.5, 0, 0.5], ["Hf", "2b", 0, 0.5, 0], ["Te", "8l", 0.2383, 0.4003, 0.7635]], "relaxed_in": "r²SCAN+rVV10", "starting_structure": "a guess, made by putting other elements into another crystal's structure, with its cell estimated from like compounds, by learned potentials and a fit to DFT's volumes"}, "values": {"band_gap_eV": 2.57, "gap_type": "indirect", "valence_top_at": "zone-boundary point k = (0, 0, 0.5)", "conduction_bottom_at": "zone-boundary point k = (0, 1, 0)", "least_direct_gap_eV": 2.74, "least_direct_gap_at": "zone-boundary point k = (0, 0, 0.5)", "band_gap_with_spin_orbit_eV": 2.52, "least_direct_gap_with_spin_orbit_eV": 2.7}, "ground_state": {"method": "r²SCAN+rVV10", "program": "dft", "energy_above_hull_meV_per_atom": 0, "band_gap_eV": 2.2, "band_gap_with_spin_orbit_eV": 2.15, "magnetic_order": "none"}, "run_times": {"this_property": ["HSE06 single point with band energies, 2 runs (9 atoms): 21 s (3×3×3 k-mesh, bands at 2 k-points) and 28 s (36 k-points, bands at 6 k-points) on 32 vCPUs (Intel Xeon).", "HSE06+SOC single point with band energies (9 atoms, 3×3×3 k-mesh, bands at 2 k-points): 13 min on 32 vCPUs (Intel Xeon).", "Together these used 7.4 vCPU-hours."]}}